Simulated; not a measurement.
{"formula": "KLi6RhO6", "space_group": "R-3m", "property": "plasma frequency and Fermi velocity", "method": {"name": "r²SCAN", "program": "The DFT code and BoltzTraP2 26.3.1", "known_error": "In our tests on 28 metals, its plasma frequencies missed the measured ones by 13% in the median and were mostly too high, most of all in the magnets Fe and FeSn, at 1.7 and 2.6 times the measured."}, "notes": ["BoltzTraP2 interpolated the bands from 462 irreducible k-points. The sums over the Fermi surface are at 300 K, without spin–orbit coupling. The plasma frequency is Drude's, unscreened. All electrons are taken to have one mean free path λ, which isn't calculated. Correlations that make electrons heavier are left out.", "These are the figures of the magnetic order that is given, and can change much with that order.", "The remaining notes are on the crystal's structure and ground state.", "Without a U, r²SCAN can turn an insulating oxide or halide with moments into a metal.", "r²SCAN can give a metal moments that are too large, or that the real one lacks, and can choose the wrong order."], "caution": "The crystal's structure or ground state is in some doubt; see the notes after the results.", "values": {"plasma_frequency_eV": 0.92, "rms_fermi_velocity_1e5_m_per_s": 1.34, "resistivity_times_mean_free_path_1e-16_ohm_m2": 78.6, "lowest_plasma_frequency_eV": 0.75, "highest_plasma_frequency_eV": 0.99, "resistivity_times_mean_free_path_along_best_axis_1e-16_ohm_m2": 67.8, "resistivity_times_mean_free_path_along_worst_axis_1e-16_ohm_m2": 116, "spin_polarisation_of_current_percent": -100}, "structure": {"cell": {"a": 8.127, "c": 7.09}, "sites": [["K", "3a", 0, 0, 0], ["Li", "18g", 0.3376, 0, 0.5], ["Rh", "3b", 0, 0, 0.5], ["O", "18h", 0.1173, 0.8827, 0.657]], "relaxed_in": "r²SCAN", "starting_structure": "a guess, made by putting other elements into another crystal's structure, and relaxing or resizing it with learned potentials"}, "ground_state": {"method": "r²SCAN", "program": "dft", "energy_above_hull_meV_per_atom": 0, "magnetic_order": "ferromagnetic"}, "notes_on_the_results": {"notes": ["The plasma frequency is 0.99 eV in the ab plane and 0.75 along c, with a root mean square of 0.92.", "The resistivity times λ is 67.8 × 10⁻¹⁶ Ω m² in the ab plane and 116 along c, with a harmonic mean of 78.6.", "The mean plasma frequency is 0.00 eV for the majority spin and 0.92 eV for the minority spin, which add in squares. In these sums the two spins have 0.00 and 0.17 states per eV and atom. With one relaxation time, the current's spin polarisation is 100%, in favour of the minority spin.", "The remaining notes are on the crystal's structure and ground state.", "The Rh ions lie on a symmetry axis and, by a rough count from the net moment, may have their d level partly filled. Uniform strains that split it led to no clearly lower state, but no run started from a Jahn–Teller distortion that alternates from ion to ion. So r²SCAN could have missed a gap that needs such a distortion, or an order of the orbitals or charges.", "The ground state's Fermi level lies about 0.3 eV above a gap of about 0.3 eV, with 1 electron between them for every 14 atoms, and about 0.4 eV below a gap of about 1.9 eV, with 2 holes between them for every 14 atoms.", "The ground state leaves out spin–orbit coupling, which is strong on Rh, and can change or remove the moments, and with them the order and any gap."]}, "run_times": {"this_property": ["r²SCAN single point with band energies, 5 runs (14 atoms, 1,024 k-points, spin-polarised): from 23 s (bands at 72 k-points) to 44 s (bands at 320 k-points) on 16 vCPUs (Intel Xeon), summing to 2.6 min.", "BoltzTraP2, band interpolation and Boltzmann transport, 3 runs (14 atoms, 3 bands): from 3 s (72 irreducible k-points) to 3 s (462 irreducible k-points) on 4 vCPUs (Intel Xeon), summing to 9 s.", "Together these used 43 vCPU-minutes."]}}